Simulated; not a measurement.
{"material": "amorphous Si₆₀Al₃₂Y₈ oxynitride with 10% N", "family": "silicate, aluminate and oxynitride glasses", "design": {"Al": 32, "Mg": 0, "Sr": 0, "La": 0, "Y": 8, "Sc": 0, "Ta": 0, "Ti": 0, "nitrogen": 10}, "nominal_atomic_percent": {"Si": 22.11, "Al": 11.79, "Y": 2.95, "O": 56.84, "N": 6.32}, "method": "One small cell of this glass, which a learned potential quenched from the melt. r²SCAN in the DFT code relaxed the atoms without spin, in a cell whose volume the potential had set, and HSE06 was run on the result. A gap lies between a cell's highest filled and lowest empty levels at Γ, so tail and defect states count. The formation energy is from the elements' crystals and O₂ and N₂ molecules, with no correction. The quench is many orders of magnitude faster than any real melt's, and the glass has no hydrogen or pores, so a deposited film may be denser or lighter. This composition may crystallise, unmix or lose nitrogen when it is really melted.", "check_against_measurements": "None of these values has been checked against measurements.", "atoms_in_the_cell": {"Al": 9, "N": 5, "O": 45, "Si": 18, "Y": 2}, "shows_crystalline_order": false, "formation_energy_ev_per_atom": -2.819, "r2scan_gap_ev": 3.554, "hse06_gap_ev": 4.539, "relaxation": {"converged": true, "steps": 6, "energy_change_ev": -0.083, "largest_force_left_ev_per_angstrom": 0.033}, "structure_from_the_learned_potential": {"cubic_cell_side_angstrom": 10.188, "positions_angstrom": {"Al": [[9.31, 6.224, 5.925], [4.208, 5.121, 5.25], [6.852, 9.946, 9.461], [2.804, 8.407, 1.602], [7.923, 8.985, 6.852], [8.779, 3.518, 6.994], [5.08, 6.162, 2.313], [8.493, 8.645, 1.848], [1.51, 4.281, 5.664]], "N": [[4.413, 7.885, 2.253], [4.276, 1.466, 7.748], [2.578, 5.748, 5.776], [8.903, 6.871, 1.759], [2.364, 0.065, 1.757]], "O": [[0.462, 0.22, 9.968], [8.879, 4.159, 2.564], [8.206, 2.135, 1.076], [4.066, 1.646, 0.237], [6.95, 9.003, 2.399], [4.392, 3.427, 5.691], [0.404, 2.021, 1.869], [5.008, 5.638, 0.663], [8.84, 6.07, 4.317], [6.083, 6.119, 8.461], [9.3, 1.999, 6.313], [10.061, 4.614, 6.401], [0.381, 7.685, 9.581], [0.385, 7.314, 6.318], [4.943, 0.4, 2.359], [9.3, 9.493, 7.893], [5.493, 9.354, 0.149], [2.298, 5.716, 9.303], [9.887, 9.63, 2.11], [7.486, 4.616, 6.799], [2.059, 2.86, 6.621], [3.504, 2.505, 2.665], [8.32, 9.16, 0.016], [5.493, 6.125, 5.855], [4.895, 3.791, 8.991], [1.664, 3.882, 3.958], [8.842, 2.821, 8.662], [8.258, 9.91, 5.431], [0.224, 5.179, 0.378], [7.874, 7.145, 6.727], [6.54, 1.668, 9.403], [6.497, 9.382, 7.848], [1.924, 10.188, 7.309], [0.628, 0.392, 4.947], [6.678, 5.737, 2.84], [2.438, 8.584, 5.272], [2.582, 7.676, 7.65], [4.052, 5.034, 3.396], [3.259, 0.939, 5.325], [1.495, 7.232, 1.719], [1.55, 3.105, 9.462], [2.448, 4.455, 1.427], [2.914, 8.341, 9.951], [8.794, 1.748, 3.735], [7.156, 4.258, 10.048]], "Si": [[0.755, 0.466, 1.483], [2.056, 7.273, 9.128], [9.129, 2.581, 2.381], [2.017, 10.118, 5.666], [3.664, 1.183, 1.781], [1.982, 7.245, 6.125], [7.752, 2.789, 9.869], [5.761, 5.02, 9.628], [4.836, 2.197, 9.121], [1.675, 4.479, 0.029], [9.26, 0.919, 5.068], [5.463, 9.133, 1.839], [9.746, 9.167, 9.376], [2.853, 3.955, 2.891], [0.184, 6.619, 1.068], [3.593, 2.207, 6.355], [6.65, 5.992, 6.934], [8.266, 5.682, 2.884]], "Y": [[0.778, 1.71, 8.114], [4.066, 9.442, 8.265]]}}, "structure_relaxed_by_dft": {"cubic_cell_side_angstrom": 10.188, "positions_angstrom": {"Al": [[9.312, 6.227, 5.918], [4.209, 5.133, 5.252], [6.853, 9.936, 9.459], [2.807, 8.402, 1.617], [7.941, 8.98, 6.837], [8.767, 3.514, 6.97], [5.058, 6.162, 2.308], [8.498, 8.65, 1.864], [1.502, 4.28, 5.672]], "N": [[4.414, 7.889, 2.273], [4.256, 1.464, 7.755], [2.571, 5.752, 5.77], [8.899, 6.871, 1.787], [2.373, 0.062, 1.778]], "O": [[0.463, 0.225, 9.972], [8.869, 4.149, 2.562], [8.216, 2.13, 1.063], [4.055, 1.645, 0.244], [6.956, 8.985, 2.414], [4.385, 3.438, 5.698], [0.413, 2.024, 1.863], [5.001, 5.658, 0.646], [8.815, 6.045, 4.324], [6.073, 6.11, 8.45], [9.315, 1.991, 6.298], [10.054, 4.622, 6.411], [0.383, 7.696, 9.578], [0.378, 7.341, 6.275], [4.967, 0.406, 2.367], [9.309, 9.511, 7.894], [5.505, 9.351, 0.156], [2.279, 5.741, 9.317], [9.896, 9.629, 2.13], [7.448, 4.58, 6.786], [2.044, 2.838, 6.621], [3.507, 2.497, 2.684], [8.328, 9.161, 0.02], [5.498, 6.148, 5.845], [4.877, 3.794, 8.99], [1.661, 3.864, 3.971], [8.843, 2.815, 8.654], [8.29, 9.883, 5.403], [0.212, 5.155, 0.402], [7.875, 7.129, 6.727], [6.534, 1.662, 9.401], [6.514, 9.387, 7.834], [1.934, 0.014, 7.301], [0.651, 0.396, 4.95], [6.655, 5.729, 2.84], [2.469, 8.593, 5.279], [2.564, 7.693, 7.65], [4.037, 5.041, 3.4], [3.28, 0.942, 5.316], [1.5, 7.218, 1.703], [1.566, 3.136, 9.441], [2.457, 4.461, 1.428], [2.925, 8.373, 9.953], [8.808, 1.735, 3.724], [7.141, 4.253, 10.043]], "Si": [[0.769, 0.467, 1.504], [2.056, 7.301, 9.133], [9.133, 2.576, 2.372], [2.041, 10.126, 5.66], [3.68, 1.177, 1.798], [1.978, 7.25, 6.108], [7.748, 2.787, 9.859], [5.749, 5.02, 9.624], [4.822, 2.2, 9.126], [1.673, 4.495, 0.034], [9.285, 0.909, 5.052], [5.467, 9.127, 1.866], [9.751, 9.174, 9.375], [2.851, 3.95, 2.903], [0.172, 6.6, 1.098], [3.587, 2.21, 6.347], [6.644, 5.971, 6.927], [8.24, 5.666, 2.885]], "Y": [[0.772, 1.719, 8.109], [4.054, 9.447, 8.246]]}}, "run_times": ["a learned potential's quench at 7 K/ps in LAMMPS, 4 melts to a run, 4 runs (399 atoms): 3,030 to 3,105 s each on 4 vCPUs (AMD EPYC).", "a learned potential's quench of 6 small cells in LAMMPS (79 atoms): 215 s on 4 vCPUs (AMD EPYC).", "r²SCAN relaxation, 6 runs (79 to 81 atoms): 35 to 114 s each on 16 vCPUs (Intel Xeon).", "r²SCAN single point, 6 runs (79 to 81 atoms): 6 to 15 s each on 16 vCPUs (Intel Xeon).", "HSE06 single point, 6 runs (79 to 81 atoms): 18 to 27 s each on 16 vCPUs (Intel Xeon)."]}